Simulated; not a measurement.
{"reaction": "TaI5 + H2O2 → Ta(OOH)I4 + HI", "what": "Protolysis in the gas: the OOH of H2O2 takes the place of I on Ta, and that leaves with its H.", "about": "One reaction of two uncharged molecules in the gas. The first is a precursor for atomic layer or chemical vapour deposition, a fragment of one or the product of its earlier exchanges, and the other a co-reactant, etchant, by-product or radical that it may meet. Such reactions run where doses overlap, and are only analogues of those on a surface. The reaction was listed by rule, so the same pair may react faster in another way, and its molecules may never have been made. Each is taken as a monomer, though some, such as BH3 and many of Al's, dimerise. Formulas show which atoms are joined, and no multiple bonds.", "method": {"program": "PySCF 2.15.1, in Gaussian basis sets with density fitting. Elements beyond Kr have scalar-relativistic core potentials, and lighter ones no relativity.", "search": "The learned potential OrbMol-v2 searched each molecule's shapes, conformers and spins. It sought the path from random guesses with the bonds half made, and by drawing the free molecules together, and followed each saddle down on both sides. Isomers of one complex are taken to interconvert freely.", "structures": "The lowest few forms of each molecule and the lowest path's saddles were relaxed in ωB97X-D3(BJ), in def2-TZVP with def2-SVP on C and H. So were that path's intermediates, and the reactants' complex and the deepest one where the potential binds them by over 34 kJ/mol, in one whole spin. That functional also gave the harmonic vibrations (by finite differences), the dipoles, the Mayer bond orders and the Hirshfeld charges, whose free atoms are spherical, spin-restricted Hartree–Fock ones.", "energies": "Single points on those structures in def2-TZVPD, with no counterpoise correction. ωB97M-V is the main method, and each molecule has the spin that is lowest in it. Open shells are unrestricted, and so is a singlet saddle, pair's complex or molecule with a partly filled d shell, where ωB97X-D3(BJ) finds that lower. Those states were tested for stability only in that functional, from which the others start. The d⁰ molecules of Cr, Ru and Os were tested too, unless a doubt says otherwise, but are taken as open shells only where all four functionals prefer that by 8 kJ/mol or more, since exact exchange favours it. Other singlet molecules are restricted and untested. r²SCAN has no exact exchange, and usually puts barriers too low. Spin–orbit coupling is left out, but for the levels of free O, OH and halogen atoms, which are from separate first-order PBE0 runs in our DFT code.", "CCSD(T)": "On restricted Hartree–Fock orbitals with a frozen core, in def2-TZVPP, plus MP2's change on going to def2-QZVPP. It isn't extrapolated to a complete basis. Transition metals' outer s and p shells, and the d shells of Ga to Br and In to I, are correlated in these valence bases with no counterpoise correction, which overbinds their saddles and complexes (by up to 26 kJ/mol, or 39%, in a few tests in MP2).", "thermal_terms": "Ideal gases at 1 bar, of rigid rotors with unscaled harmonic vibrations, each in one conformer. The entropy of modes under about 100 cm⁻¹ is damped by Grimme's formula. All the methods share these terms.", "rates": "Transition-state theory from the free reactants over each saddle, with Eckart's tunnelling. That is in series with their meeting, as hard spheres 5 Å across, and with the products' parting, by detailed balance with such a meeting (or for a single product, with its falling apart at kT/h). They're forward rates, in the limit of high pressure, with any complex in a steady state. An error of 10 kJ/mol changes one eightfold at 300 °C. The shared entropies' error can be tenfold too, and isn't in the spread."}, "known_errors": ["Against measurements on small molecules, ωB97M-V missed three of our five marks. Its reaction enthalpies are off by 7 kJ/mol on average (8%) in 27 cases with no transition metal, which passed, and by 20 (24%) in 14 with one, which missed. Its 16 rates of abstraction are off threefold on average, which passed. Its 12 other rates are off twentyfold, and their changes between like cases by 106%, which missed. The worst are its only two of transition metals: Ti(NMe2)4 with NH3 is ten million times too slow, for no known reason, and Fe(CO)4 with H2, which changes spin, 20,000 times too fast. Its 20 activation energies are off by 7 kJ/mol (42%), which missed. In that order CCSD(T), which lacks that Ti case, is off by 6%, 16%, elevenfold, eightfold and 21%. Four more cases have no calculated rate. Nearly all the rates are of silanes and germanes, and none is of Mo, W, Ru, Rh or Ir, nor of an exchange between centres, a silylation, an addition to an oxo or a transfer of O.", "In 47 random cases with a rate, most of them small, a separate search from other random starts gave one over ten times higher in 1 (2%), by 300,000 times, and over ten times lower in 2.", "DFT refines only the potential's lowest saddle for a stage, unless that fails. "], "molecules": {"TaI5": {"spin": "singlet", "reacting_bonds": ["Ta–I 2.61 Å, order 1.26"], "charges_e": ["Ta +0.34"], "dipole_D": 0.01, "symmetry_number": 6}, "H2O2": {"spin": "singlet", "reacting_bonds": ["H–O 0.97 Å, order 0.98"], "dipole_D": 1.85, "symmetry_number": 2}, "Ta(OOH)I4": {"spin": "singlet", "reacting_bonds": ["Ta–O 1.96 Å, order 0.97; summed over that group's 2 donor atoms, 1.37"], "charges_e": ["Ta +0.41"], "dipole_D": 2.04, "symmetry_number": 1}, "HI": {"spin": "singlet", "reacting_bonds": ["H–I 1.61 Å, order 0.99"], "dipole_D": 0.51, "symmetry_number": 1}}, "reaction_enthalpy_at_298_K_kJ_mol": {"ωB97M-V": -44.1, "PW6B95-D3(BJ)": -26.2, "PBE0-D3(BJ)": -23.1, "r²SCAN-D4": -46.8, "CCSD(T)": -35.1, "range": "23.7 kJ/mol, 68% of their mean size", "signs": "agree"}, "of_which_zero_point_kJ_mol": -9.0, "reaction_entropy_at_298_K_J_mol_K": -12.0, "ωB97M-V_reaction_free_energy_at_1_bar_kJ_mol": {"100 °C": -40.1, "200 °C": -39.7, "300 °C": -39.6, "400 °C": -39.8}, "paths": [{"whole_spin": "singlet", "tries": 240, "path": "The lowest found. A lower one may exist.", "stages": [{"saddle_between": "the reactants' complex and the products' complex, by descents in DFT", "imaginary_mode_cm-1": "865i", "enthalpy_over_the_free_reactants_at_298_K_kJ_mol": {"ωB97M-V": 16.5, "PW6B95-D3(BJ)": 18.8, "PBE0-D3(BJ)": 21.6, "r²SCAN-D4": 5.3, "range": "16.3 kJ/mol, 105% of their mean size", "signs": "agree"}, "of_which_zero_point_kJ_mol": -9.4, "entropy_at_298_K_J_mol_K": -174.4, "parting": ["Ta–I 3.01 Å, order 0.57", "H–O 1.42 Å, order 0.24"], "forming": ["Ta–O 2.09 Å, order 0.63; summed over that group's 2 donor atoms, 1.02", "H–I 1.75 Å, order 0.68"], "charge_on_the_first_reactants_atoms_e": -0.08, "structure_Å": "Ta 0.00 0.00 0.00; I 0.30 -0.87 2.49; I 1.03 -2.42 -0.63; I 2.86 0.92 -0.14; I -0.41 2.36 1.25; I -2.47 -0.57 -0.49; O 0.24 1.44 -1.50; H 1.57 1.68 -1.05; O 0.39 0.19 -2.18; H 1.36 0.06 -2.32"}], "lowest_complexes_found": [{"what": "the reactants' complex", "enthalpy_over_the_free_reactants_at_298_K_kJ_mol": {"ωB97M-V": -63.7, "PW6B95-D3(BJ)": -60.7, "PBE0-D3(BJ)": -57.8, "r²SCAN-D4": -59.3, "range": "5.9 kJ/mol, 10% of their mean size", "signs": "agree"}, "entropy_at_298_K_J_mol_K": -155.4, "parting": ["Ta–I 2.71 Å, order 1.08", "H–O 0.98 Å, order 0.92"], "forming": ["Ta–O 2.37 Å, order 0.33; summed over that group's 2 donor atoms, 0.36", "H–I 2.55 Å, order 0.09"], "charge_on_the_first_reactants_atoms_e": -0.11}]}], "rates": {"°C": [100, 200, 300, 400], "log10_rate_constant_cm3_per_molecule_and_s": {"ωB97M-V": [-17.6, -17.0, -16.6, -16.2], "PW6B95-D3(BJ)": [-17.9, -17.3, -16.8, -16.4], "PBE0-D3(BJ)": [-18.3, -17.6, -17.0, -16.6], "r²SCAN-D4": [-16.1, -15.8, -15.6, -15.3], "range": [2.2, 1.8, 1.4, 1.3]}, "ωB97M-V_log10_chance_per_collision": [-8.2, -7.7, -7.3, -6.9], "ωB97M-V_limited_at_300_°C_by": "a saddle", "ωB97M-V_tunnelling_factor_at_the_highest_saddle": [1.6, 1.4, 1.2, 1.2]}, "run_times": ["search over shapes, conformers and spins, with the learned potential OrbMol-v2, 4 runs (2 to 8 atoms): 7 to 30 s each on 4 vCPUs (AMD EPYC, Intel Xeon).", "ωB97X-D3(BJ) relaxations and vibrations, and single points in four functionals, in PySCF (6 atoms): 1,069 s on 8 vCPUs (AMD EPYC).", "ωB97X-D3(BJ) relaxations and vibrations, and single points in four functionals, in PySCF, 2 runs (2 to 4 atoms): 11 to 23 s each on 4 vCPUs (AMD EPYC).", "ωB97X-D3(BJ) relaxations and vibrations, and single points in four functionals, in PySCF (8 atoms): 1,622 s on 16 vCPUs (AMD EPYC).", "search for a reaction's path, with the learned potential OrbMol-v2, 2 runs (10 atoms): 290 to 411 s each on 16 vCPUs (AMD EPYC).", "ωB97X-D3(BJ) saddle search and vibrations, and single points in four functionals, in PySCF (10 atoms): 4,879 s on 16 vCPUs (AMD EPYC).", "ωB97X-D3(BJ) relaxation of a complex, its vibrations, and single points in four functionals, in PySCF (10 atoms): 2,171 s on 16 vCPUs (AMD EPYC).", "CCSD(T) in a triple-zeta basis, and MP2 in that and a quadruple-zeta one, in PySCF, 2 runs (6 to 8 atoms): 3,255 to 3,998 s each on 32 vCPUs (AMD EPYC, Intel Xeon).", "CCSD(T) in a triple-zeta basis, and MP2 in that and a quadruple-zeta one, in PySCF, 2 runs (2 to 4 atoms): 5 to 10 s each on 4 vCPUs (AMD EPYC)."]}